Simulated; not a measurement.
{"formula": "K2CaP4O12", "space_group": "I-4", "property": "Bader charges", "method": {"name": "r²SCAN, with Bader's analysis of the density", "program": "our DFT code", "known_error": "In our tests on over 100 crystals, our DFT code's and VASP's mean charges of an element differed by 0.01 e in the median, and by about 0.3 e at most, in perchlorates, where our DFT code's match a calculation with all the electrons."}, "notes": ["Sites are numbered by element in the order of the structure's list, and are given only where an element's atoms differ by 0.05 e or more.", "A Bader charge is not an oxidation state: in a salt it's usually smaller, and in an alloy it also counts how the atoms share the space.", "Our own script averages the atoms' charges, and gives any maximum of the density on a bond between two like atoms of a non-metal or metalloid to those atoms.", "The remaining notes are on the crystal's structure and ground state.", "The gap in r²SCAN is typically 20 to 30% too narrow, by our tests."], "structure": {"cell": {"a": 7.352, "c": 9.881}, "sites": [["K", "4e", 0, 0, 0.1726], ["Ca", "2c", 0, 0.5, 0.25], ["P", "8g", 0.1627, 0.2168, 0.5347], ["O", "8g", 0.0513, 0.8056, 0.5701], ["O", "8g", 0.1112, 0.6943, 0.0398], ["O", "8g", 0.1793, 0.7423, 0.3349]], "relaxed_in": "r²SCAN", "starting_structure": "a guess, made by putting other elements into another crystal's structure, and relaxing or resizing it with learned potentials"}, "values": {"mean_charges_e": {"K": 0.89, "Ca": 1.7, "P": 3.85, "O": -1.57}, "charges_of_unlike_sites_e": {"O1": -1.61, "O2": -1.55, "O3": -1.56}, "mean_basin_volumes_Å3": {"K": 18.8, "Ca": 12.1, "P": 2.9, "O": 16.1}}, "ground_state": {"method": "r²SCAN", "program": "our DFT code", "energy_above_hull_meV_per_atom": 0, "magnetic_order": "none"}, "notes_on_the_results": {"notes": ["The basins leave out 4% of the cell, where the density is under 0.001 electrons per bohr³."]}, "run_times": {"this_property": ["Our DFT code, r²SCAN single point with Bader charges (19 atoms, 144 k-points): 41 s on 4 vCPUs (Intel Xeon)."]}}